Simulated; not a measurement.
{"capacitor": "A film of polar (Pca2₁) Hf₀.₅Zr₀.₅O₂ (001), 8 cation planes thick, at the polar bulk's lattice, between RhAl(110) electrodes, polarised upwards, with one O moved from the film's outermost layer into the electrode at the top face", "model": "It's a periodic stack at 0 K, which starts as one domain with abrupt, coherent interfaces, though the search may move their outermost anions. One slab of the electrode joins the film's top to the next image's bottom, which shorts the capacitor. The cell's area is 79.2 Å², each plane has 6 of the film's cations, and the electrodes are strained onto it. The alloy is one ordered arrangement, with the same composition in every layer, so its gap can differ from a random alloy's. Unless a change is named, the film starts stoichiometric, with each face ending in half of a plane of O, one for each outermost cation. Polarisation is counted from the cubic fluorite's, with every O kept between its two planes of cations.", "method": "Plane-wave PAW DFT in VASP 6.6.1 at 520 eV, with 2 irreducible k-points, Gaussian smearing of 0.15 eV and no spin. For each face the learned potential PET-MAD proposed structures, from a basin-hopping search of the registry and the outermost atoms' places, at one orientation of the electrode. Where it found several low ones, they were ranked by three DFT steps each, in a film of 6 cation planes whose middle was held as in the bulk. The whole stack's atoms and its third cell vector were then relaxed in r²SCAN+rVV10, with PET-MAD proposing the steps. Every other method is a single point on that structure. In that relaxed stack PET-MAD tried 18 anions to take and 24 places for the atom. After three DFT steps its best starts had 0.09 eV, 0.19 eV, 0.20 eV and 0.00 eV over the one that was relaxed in r²SCAN+rVV10, as a neutral cell. The defect repeats every 79 Å² (1.3×10¹⁴ cm⁻²), with its nearest image 5.2 Å away. A defect can trade electrons with the electrodes, and a charged one is then a sheet of charge, which can cost more than a dilute one would. No atom enters or leaves the cell. Where atoms took each other's sites, the defect is given where it ended. The emptied site is carried with the cation planes beside it. The bands' shifts are those of the electrostatic potential at the cations. A barrier is the distance from the Fermi level to the film's band edge, extrapolated to its outermost cations along the straight line of the electrostatic potential at its middle's atoms, whose slope is the field. In a polar (001) fluorite that line is fitted with a tail from each face, which falls to 31% a plane, so its field is the one that the middle would have without the faces' distortions. r²SCAN+rVV10's edges are those of a crystal that repeats the film's middle, on a Γ-centred mesh and without spin–orbit coupling. A layer's offset is null where it lacks a fifth or more of the bulk's anions. The outermost layer has the O on both sides of the outermost cations.", "known_errors": "Against measurements of which electrode takes more oxygen from Hf₀.₅Zr₀.₅O₂, three of four pairs are in the right order, which just misses our mark. TiN rightly comes before RuO₂, Mo and Pt, but W wrongly comes after Pt, by 0.3 eV (9%). Faces of nearly the same energy can have very different barriers, and the search can miss a lower one. Between HfO₂, Hf₀.₅Zr₀.₅O₂ and ZrO₂ on one electrode, beyond the usual shift between those films, 30% of the barriers differed by over 0.25 eV (14% of their mean), and the worst by 2.5 eV, which can reverse the change on switching. So such a difference may come from the face that was found, and not from the film or electrode.", "numerical_checks": "The relaxation took 8 DFT points, and left a largest force of 0.020 eV/Å. A single point with spin ended with no moment over 0.05 µB.", "doubts": ["Some of these results are doubtful; see the notes after them."], "the_film's_bulk": {"lattice": "stress-free", "atoms_in_its_cell": 12, "that_cell's_r²SCAN+rVV10_edges_A": [5.245, 5.035, 5.057], "angles_deg": [90.0, 90.0, 90.0], "gaps_eV": {"r²SCAN+rVV10": 4.59, "PBEsol": 4.03, "LDA": 3.97, "RPBE": 4.14, "TASK": 5.33, "HSE06": 5.75}, "the_polar_phase's_r²SCAN+rVV10_polarisation_across_the_film_uC_per_cm2": 54.7, "its_PBEsol_optical_permittivity": 5.22}, "the_electrodes": {"crystal": "CsCl-type RhAl", "face": "RhAl(110)", "r²SCAN+rVV10_bulk_a_b_c_A": [2.975, 2.975, 2.975], "principal_strains_to_fit_the_film_percent": [3.6, 1.8], "atomic_planes": 5, "atoms_in_its_first_plane": {"Al": 6, "Rh": 6}}, "energy_to_make_it_eV": {"r²SCAN+rVV10": 3.17, "PBEsol": 2.89, "LDA": 2.73, "RPBE": 3.1, "the_methods_agree_in_sign": "yes", "PBEsol_on_a_finer_k-mesh": 2.97}, "without_the_defect": {"outcome": "It stays polar, with 111% of the bulk's polarisation across its middle.", "r²SCAN+rVV10_barriers_at_the_bottom_and_top_eV": {"for_electrons": [1.52, 2.22], "for_holes": [3.11, 2.41]}, "r²SCAN+rVV10_upward_field_MV_per_cm": 4.0}, "r²SCAN+rVV10_surroundings": {"the_emptied_site": {"height_above_the_bottom_cation_plane_A": 18.0, "its_nearest_atoms_before_A": "Hf 1.95; Zr 1.98; Rh 2.16; O 2.59; O 2.67; O 2.72; O 2.81; O 2.88", "and_after_A": "Rh 1.70; Hf 1.97; Zr 2.13; Al 2.43; O 2.49; O 2.51; O 2.87; O 2.88"}, "the_moved_or_added_atom": {"height_above_the_bottom_cation_plane_A": 21.16, "its_nearest_atoms_A": "Al 1.82; Al 1.85; Rh 2.17; Rh 2.33; Al 2.83; Al 2.84; Rh 2.87; Al 2.88", "Bader_charge_e": -1.48, "depth_past_the_electrode's_first_plane_of_metal_A": 1.17}, "electrons_that_the_electrode's_own_atoms_gain_at_the_bottom_and_top_by_Bader": [-0.09, -0.61], "cation_planes_from_the_bottom": {"height_A": [0.0, 2.49, 5.02, 7.55, 10.07, 12.59, 15.1, 17.53], "cations'_offset_above_their_layer's_anions_A": [null, 0.29, 0.3, 0.31, 0.31, 0.32, 0.33, null], "that_offset_in_the_bulk_A": [0.29, 0.29, 0.29, 0.29, 0.29, 0.29, 0.29, 0.29], "states_at_the_Fermi_level_per_eV_and_cation": [0.034, 0.0016, 0.00014, 1.3e-05, 3.2e-05, 0.00043, 0.0056, 0.089], "cations'_mean_Bader_charge_e": [2.51, 2.67, 2.67, 2.67, 2.67, 2.67, 2.66, 2.35], "that_offset_without_the_defect_A": [null, 0.3, 0.32, 0.32, 0.32, 0.33, 0.34, null], "the_defect's_shift_of_the_bands_against_the_Fermi_level_eV": [-0.05, -0.09, -0.13, -0.15, -0.18, -0.22, -0.22, -0.15]}}, "r²SCAN+rVV10_structure": {"formula": "O96Hf24Zr24Al30Rh30", "cell_A": [[5.245, 0.0, 0.0], [0.005, 15.105, 0.0], [-1.868, -0.931, 31.158]], "only_these_atoms_are_printed": "those within 4.5 Å of the defect", "the_emptied_site_x_y_z_A": [1.49, 6.4, 18.0], "atoms_x_y_z_A": "Hf 5.02 4.83 14.95; Zr 2.42 7.67 15.08; O 0.78 6.53 15.62; O 3.56 6.09 16.04; O 1.31 4.08 16.19; O 3.97 3.56 16.29; O 3.85 8.61 16.45; O 1.18 8.85 16.52; Hf 5.13 7.25 17.24; O 2.11 2.09 17.33; Hf 0.17 2.69 17.44; Zr 2.77 4.73 17.63; Zr 2.66 9.92 17.67; O 3.92 6.23 18.60; Rh 0.72 5.37 19.12; Rh 4.27 3.28 19.96; Al 2.84 6.42 20.02; Al 4.94 8.92 20.10; Rh 2.32 8.89 20.11; Al 1.72 3.41 20.14; O 0.19 6.35 21.16; Al 4.98 4.81 22.01; Al 1.35 7.44 22.12; Al 3.21 9.99 22.16; Rh 2.44 4.88 22.16; Rh 3.91 7.50 22.19; Rh 0.58 9.96 22.21; Rh 0.63 2.37 22.22; Al 1.44 3.67 24.23; Al 3.19 6.17 24.23; Al 4.96 8.68 24.23; Rh 4.08 3.67 24.24; Rh 0.57 6.18 24.24; Rh 2.32 8.70 24.24"}, "notes_on_the_results": {"doubts": ["Atoms near the defect ended up to 1.4 Å from their sites, so the energy includes their moving, and it may be spread over several sites.", "At one face or both, the electrode's atoms moved by a median of up to 0.4 Å against the film, so the energy includes its sliding or rearranging."]}, "run_times": ["r²SCAN+rVV10 relaxation of the film's bulk crystal in VASP (12 atoms): 974 s on 32 vCPUs (AMD EPYC).", "r²SCAN+rVV10, PBEsol, LDA, RPBE, TASK band edges of the film's bulk crystal in VASP (12 atoms): 110 s on 32 vCPUs (AMD EPYC).", "HSE06 band edges of the film's bulk crystal in VASP (12 atoms): 2,856 s on 32 vCPUs (AMD EPYC).", "r²SCAN+rVV10 Berry phases and PBEsol optical permittivity of the film's bulk crystal in VASP (12 atoms): 1,084 s on 32 vCPUs (AMD EPYC).", "r²SCAN+rVV10 relaxation of an electrode's bulk crystal in VASP (2 atoms): 98 s on 16 vCPUs (AMD EPYC).", "search for an interface's structure with the learned potential PET-MAD, 2 runs (132 atoms): 497 to 807 s each on 32 vCPUs (AMD EPYC, Intel Xeon).", "first relaxation of a capacitor with the learned potential PET-MAD, 8 runs (168 to 204 atoms): 19 to 25 s each on 8 vCPUs (AMD EPYC, Intel Xeon).", "r²SCAN+rVV10 relaxation of a capacitor in VASP, with steps from PET-MAD, 13 runs (168 to 204 atoms): 1,923 to 6,773 s each on 32 vCPUs (AMD EPYC, Intel Xeon).", "search for a defect's site with the learned potential PET-MAD, 3 runs (204 atoms): 316 to 458 s each on 32 vCPUs (AMD EPYC, Intel Xeon).", "r²SCAN+rVV10 single point of a capacitor in VASP, with Bader charges by critic2, 2 runs (204 atoms): 2,066 to 2,346 s each on 32 vCPUs (AMD EPYC, Intel Xeon).", "PBEsol, LDA, RPBE single points of a capacitor in VASP, 2 runs (204 atoms): 1,515 to 2,153 s each on 32 vCPUs (AMD EPYC).", "PBEsol single point of a capacitor in VASP, 2 runs (204 atoms): 1,392 to 1,551 s each on 32 vCPUs (AMD EPYC, Intel Xeon).", "r²SCAN+rVV10 single point of a capacitor with spin in VASP, 2 runs (204 atoms): 3,415 to 3,497 s each on 32 vCPUs (AMD EPYC).", "TASK single point of a capacitor in VASP (204 atoms): 2,395 s on 32 vCPUs (AMD EPYC).", "r²SCAN+rVV10 band edges and Berry phase of a crystal that repeats the film's middle in VASP (12 atoms): 101 s on 32 vCPUs (AMD EPYC)."]}